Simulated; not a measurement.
{"material": "Fm-3m TmN(100) on R-3c Al₂O₃(0001)", "family": "junctions of semiconductors and insulators", "design": {"substrate": "Al2O3", "film": "TmN", "fit": 1}, "method": "One abrupt interface between two stoichiometric slabs in vacuum, at 0 K, with the film strained to the substrate. Indices are on the axes of each space group's standard setting. Each crystal was relaxed beforehand in r²SCAN+rVV10 in VASP. The learned potential PET-MAD ranked its faces and endings, and with D3 chose the arrangement, and but for magnetic metals and some other magnets set the film's thinning and inner displacements and each slab's far face, which DFT holds as they are. r²SCAN+rVV10 in our DFT code (PAW, 480 eV, dipole correction) relaxed up to 6 Å on each side of the interface, and the same atoms of each slab alone, for up to three pairs of endings. The values are those of the pair with the highest work of separation less the cost of its two cuts, which is the potential's less what the bare slabs gain in DFT. Band edges are those of the unstrained bulk crystals in HSE06, plus any spin–orbit shift from r²SCAN in VASP, lined up by the atoms' potentials in each slab's middle, and followed to the interface along any field there.", "check_against_measurements": {"summary": "The valence offsets were compared with published measurements on 103 pairs, whatever face was measured, and the conduction offsets on 40, many of them derived from measured gaps. They were 0.91 and 0.93 eV off (root mean square). Half of the valence offsets were within 0.38 eV, but 19 missed by over 1 eV, and the worst by 3.9 eV. Sorted afterwards, those with a face that is said to be made neutral by a partly filled plane, or with a warning of a field, did no better than predicting no change, and those with a gap of over 6 eV were about 1.2 eV off. The work and the dipole are unchecked. About a fifth of the library was added after this comparison: most of its magnets, ordered alloys and semimetals, every crystal of over 24 atoms, and those with Pr, Nd or a noble gas.", "properties": {"valence offset": {"bar": "missed, with a mean error in a change of 0.92 eV, against a bar of 0.35 and 1.76 for predicting no change", "least_change_taken_as_resolved": "0.95 eV"}, "conduction offset": {"bar": "missed, with a mean error in a change of 0.70 eV, against a bar of 0.35 and 1.42 for predicting no change", "least_change_taken_as_resolved": "0.95 eV"}}}, "known_limit": "Where our DFT code holds a lanthanide's 4f shell in the core, it uses pslibrary's PAW files with an added f projector. That projector was set by agreement with VASP, so a repeat in VASP isn't wholly independent. Our DFT code often warns that a k-mesh, which is shifted off Γ, lacks the crystal's symmetry. For 107 bulk crystals with that warning, the HSE06 gaps were within 0.1 eV of VASP's. Its effect on the slabs is untested.", "warnings": ["The 4f electrons of Tm are held in the core, as for a trivalent atom, by pslibrary's PAW files with an added f projector that was set by agreement with VASP.", "Nothing tests how far the two crystals would react in time, or whether this interface could be grown. Other faces, endings or oxygen contents can give very different values."], "caution": "Some of these results are doubtful; see the notes after them.", "substrate": {"formula": "Al2O3", "space_group": "R-3c", "lattice_lengths_A": [4.749, 4.749, 12.952], "face": "(0001)", "cells_in_the_ending": 1, "outer_planes_before_relaxing": "Al, O₃ at 0.8 Å, Al at 1.7 Å, Al at 2.2 Å", "on_the_relaxed_bare_face": "each element's outermost atom lies at a depth of 0.0 Å for Al and 0.2 Å for O", "hse06_gap_eV": 8.2, "r2scan_rvv10_gap_without_spin_orbit_coupling_eV": 7.18, "spin_orbit_coupling_included": false, "bare_ionisation_energy_eV": 7.6, "bare_electron_affinity_eV": -0.59}, "film": {"formula": "TmN", "space_group": "Fm-3m", "lattice_lengths_A": [4.776, 4.776, 4.776], "face": "(100)", "cells_in_the_ending": 1, "outer_planes_before_relaxing": "TmN, TmN at 2.4 Å", "on_the_relaxed_bare_face": "each element's outermost atom lies at a depth of 0.0 Å for Tm and 0.0 Å for N", "note": "The lattice lengths are the unstrained crystal's, and the bare levels the strained film's.", "hse06_gap_eV": 0.94, "r2scan_rvv10_gap_without_spin_orbit_coupling_eV": 0.48, "spin_orbit_coupling_included": true, "bare_ionisation_energy_eV": 4.17, "bare_electron_affinity_eV": 3.24}, "fit": "5 cells of TmN(100) on 3 of Al₂O₃(0001), with [001] along [1-210], in 58.6 Å² and 220 atoms; the film is strained by +3.3% and −0.6% in the plane and −0.3% along its normal", "values": {"valence_offset_eV": 3.8, "conduction_offset_eV": -3.46, "work_of_separation_J_per_m2": 1.93, "shortest_distance_across_A": 1.86, "interface_dipole_eV": 0.37, "alignment": "straddling (type I), with the lower conduction edge in TmN and the higher valence edge in TmN"}, "standard_errors": {}, "definitions": {"valence_offset_eV": "The film's valence edge less the substrate's.", "conduction_offset_eV": "The film's conduction edge less the substrate's.", "work_of_separation_J_per_m2": "The energy to part the interface into two relaxed slabs, with the film still strained.", "shortest_distance_across_A": "The shortest distance between an atom of the substrate and one of the film.", "interface_dipole_eV": "How far joining raises the film's levels against the substrate's, from where a common vacuum level puts them."}, "search": ["the learned potential PET-MAD, with D3's dispersion, relaxed 32 placings, and has a work of separation of 1.97 J/m² for this one", "Al₂O₃ ends, before relaxing and in one cell of its face, in Al, O₃ at 0.8 Å, Al at 1.7 Å, Al at 2.2 Å", "TmN ends, before relaxing and in one cell of its face, in TmN, TmN at 2.4 Å", "the potential has no spin, and was given Y in place of Tm"], "other_endings": [], "bonding": "shortest distance across 1.86 Å (N–Al, the film's atom first); contacts within 1.17 times their covalent radii and 0.7 Å of both atoms' shortest: N–Al 3.4 per nm² at 1.86 Å, Tm–O 6.8 per nm² at 2.54–2.69 Å, Tm–Al 1.7 per nm² at 3.24 Å", "structure": {"cell_A": [[4.749, 0.0, 0.0], [-2.375, 12.338, 0.0], [0.0, 0.0, 53.76]], "symbols": "Al O O O Al Al O O O Al Al O O O Al Al O O O Al Al O O O Al Al O O O Al Al O O O Al Al O O O Al Al O O O Al Al O O O Al Al O O O Al Al O O O Al Al O O O Al Al O O O Al Al O O O Al Al O O O Al Al O O O Al Al O O O Al Al O O O Al Al O O O Al Al O O O Al Al O O O Al Al O O O Al Al O O O Al Tm N Tm N Tm N Tm N Tm N Tm N Tm N Tm N Tm N Tm N Tm N Tm N Tm N Tm N Tm N Tm N Tm N Tm N Tm N Tm N Tm N Tm N Tm N Tm N Tm N Tm N Tm N Tm N Tm N Tm N Tm N Tm N Tm N Tm N Tm N Tm N Tm N Tm N Tm N Tm N Tm N Tm N Tm N Tm N Tm N Tm N Tm N Tm N Tm N Tm N", "substrate_atoms": 120, "positions_from_the_learned_potential_A": [[0.0, 2.74, 7.08], [0.8, 1.27, 7.27], [0.87, 4.17, 7.27], [3.07, 2.78, 7.27], [2.37, 1.37, 8.15], [2.37, 4.11, 8.42], [1.64, 0.09, 9.42], [3.85, 1.37, 9.42], [1.63, 2.65, 9.42], [0.0, 2.74, 10.29], [2.37, 1.37, 10.75], [0.73, 4.0, 11.59], [3.29, 2.74, 11.59], [0.73, 1.48, 11.59], [2.37, 4.11, 12.43], [0.0, 2.74, 12.92], [1.65, 2.85, 13.75], [3.83, 4.11, 13.75], [4.02, 1.26, 13.75], [2.37, 1.37, 14.59], [0.0, 0.0, 15.07], [3.1, 2.63, 15.91], [0.92, 1.37, 15.91], [3.1, 0.11, 15.91], [-0.0, 2.74, 16.75], [2.37, 1.37, 17.23], [4.02, 1.48, 18.07], [1.45, 2.74, 18.07], [-0.73, 4.0, 18.07], [2.37, 4.12, 18.87], [-0.01, 2.74, 19.4], [0.73, 1.26, 20.27], [0.88, 4.12, 20.19], [3.08, 2.81, 20.24], [2.41, 1.45, 21.39], [0.05, 0.07, 21.63], [1.66, 0.06, 22.41], [4.0, 1.44, 22.51], [1.68, 2.77, 22.45], [0.02, 3.0, 22.99], [2.38, 6.86, 7.08], [3.18, 5.38, 7.27], [-1.5, 8.29, 7.27], [0.7, 6.89, 7.27], [0.0, 5.48, 8.15], [0.0, 8.23, 8.42], [-0.74, 4.2, 9.42], [1.48, 5.48, 9.42], [-0.74, 6.76, 9.42], [2.37, 6.85, 10.29], [-0.0, 5.48, 10.75], [3.1, 8.11, 11.59], [0.92, 6.85, 11.59], [3.1, 5.6, 11.59], [-0.0, 8.23, 12.43], [2.37, 6.85, 12.92], [-0.73, 6.97, 13.75], [1.45, 8.23, 13.75], [1.65, 5.37, 13.75], [-0.0, 5.48, 14.59], [2.37, 4.11, 15.07], [0.73, 6.74, 15.91], [3.29, 5.48, 15.91], [0.73, 4.22, 15.91], [2.37, 6.85, 16.75], [0.0, 5.48, 17.23], [1.65, 5.6, 18.07], [-0.92, 6.85, 18.07], [1.65, 8.11, 18.07], [-0.02, 8.19, 18.94], [2.37, 6.87, 19.4], [3.1, 5.39, 20.19], [-1.45, 8.24, 20.26], [0.72, 7.0, 20.25], [-0.04, 5.48, 21.17], [2.33, 4.12, 21.42], [3.86, 4.28, 22.3], [1.42, 5.39, 22.29], [-0.69, 6.78, 22.45], [2.39, 6.62, 22.98], [0.0, 10.97, 7.08], [0.8, 9.49, 7.27], [3.25, 0.06, 7.27], [-1.68, 11.01, 7.27], [2.37, 9.6, 8.15], [-2.37, 12.34, 8.42], [1.64, 8.31, 9.42], [-0.9, 9.6, 9.42], [1.63, 10.88, 9.42], [0.0, 10.97, 10.29], [2.37, 9.6, 10.75], [0.73, 12.23, 11.59], [-1.45, 10.97, 11.59], [0.73, 9.71, 11.59], [2.37, 12.34, 12.43], [0.0, 10.97, 12.92], [1.65, 11.08, 13.75], [-0.92, 12.34, 13.75], [-0.73, 9.49, 13.75], [2.37, 9.6, 14.59], [0.0, 8.23, 15.07], [-1.65, 10.86, 15.91], [0.92, 9.6, 15.91], [3.1, 8.34, 15.91], [-0.0, 10.97, 16.75], [2.37, 9.6, 17.23], [-0.73, 9.71, 18.07], [1.45, 10.97, 18.07], [-0.73, 12.23, 18.07], [0.02, 0.04, 18.96], [0.02, 10.96, 19.25], [0.75, 9.6, 20.36], [0.89, 12.28, 20.33], [-1.49, 11.04, 20.33], [2.43, 9.53, 21.36], [0.04, 8.17, 21.64], [1.67, 8.21, 22.49], [-0.8, 9.58, 22.43], [1.66, 10.93, 22.37], [0.04, 10.96, 21.72], [2.36, 1.13, 46.68], [-0.02, 1.14, 46.64], [-0.02, 1.14, 44.28], [2.36, 1.14, 44.3], [2.36, 1.14, 41.8], [-0.02, 1.14, 41.8], [-0.02, 1.14, 39.42], [2.36, 1.14, 39.42], [2.36, 1.14, 37.04], [-0.02, 1.14, 37.04], [-0.02, 1.14, 34.66], [2.36, 1.14, 34.66], [2.36, 1.14, 32.28], [-0.02, 1.14, 32.28], [-0.02, 1.14, 29.9], [2.36, 1.14, 29.9], [2.35, 1.11, 27.46], [-0.02, 1.17, 27.46], [-0.03, 0.95, 25.07], [2.35, 1.11, 25.22], [2.36, 6.07, 46.68], [-0.02, 6.07, 46.64], [-0.02, 6.07, 44.28], [2.36, 6.07, 44.3], [2.36, 6.07, 41.8], [-0.02, 6.07, 41.8], [-0.02, 6.07, 39.42], [2.36, 6.07, 39.42], [2.36, 6.07, 37.04], [-0.02, 6.07, 37.04], [-0.02, 6.07, 34.66], [2.36, 6.07, 34.66], [2.36, 6.07, 32.28], [-0.02, 6.07, 32.28], [-0.02, 6.07, 29.9], [2.36, 6.07, 29.9], [2.36, 6.11, 27.33], [-0.02, 6.03, 27.26], [-0.02, 6.25, 24.88], [2.37, 6.28, 24.81], [-0.02, 3.6, 46.68], [2.36, 3.6, 46.64], [2.36, 3.61, 44.28], [-0.02, 3.61, 44.3], [-0.02, 3.61, 41.8], [2.36, 3.61, 41.8], [2.36, 3.61, 39.42], [-0.02, 3.61, 39.42], [-0.02, 3.61, 37.04], [2.36, 3.61, 37.04], [2.36, 3.61, 34.66], [-0.02, 3.61, 34.66], [-0.02, 3.61, 32.28], [2.36, 3.61, 32.28], [2.36, 3.61, 29.9], [-0.02, 3.61, 29.9], [-0.02, 3.59, 27.36], [2.36, 3.66, 27.28], [2.36, 3.4, 24.92], [-0.0, 3.38, 24.82], [2.36, 11.01, 46.68], [-0.02, 11.01, 46.64], [-0.02, 11.01, 44.28], [2.36, 11.01, 44.3], [2.36, 11.01, 41.8], [-0.02, 11.01, 41.8], [-0.02, 11.01, 39.42], [2.36, 11.01, 39.42], [2.36, 11.01, 37.04], [-0.02, 11.01, 37.04], [-0.02, 11.01, 34.66], [2.36, 11.01, 34.66], [2.36, 11.01, 32.28], [-0.02, 11.01, 32.28], [-0.02, 11.01, 29.9], [2.36, 11.01, 29.9], [2.36, 10.98, 27.49], [-0.02, 11.01, 27.46], [-0.03, 11.03, 24.97], [2.37, 11.02, 25.23], [-0.02, 8.54, 46.68], [2.36, 8.54, 46.64], [2.36, 8.54, 44.28], [-0.02, 8.54, 44.3], [-0.02, 8.54, 41.8], [2.36, 8.54, 41.8], [2.36, 8.54, 39.42], [-0.02, 8.54, 39.42], [-0.02, 8.54, 37.04], [2.36, 8.54, 37.04], [2.36, 8.54, 34.66], [-0.02, 8.54, 34.66], [-0.02, 8.54, 32.28], [2.36, 8.54, 32.28], [2.36, 8.54, 29.9], [-0.02, 8.54, 29.9], [-0.02, 8.56, 27.42], [2.36, 8.53, 27.44], [2.35, 8.76, 24.94], [-0.01, 8.57, 25.16]], "relaxed_positions_A": [[0.0, 2.74, 7.08], [0.8, 1.27, 7.27], [0.87, 4.17, 7.27], [3.07, 2.78, 7.27], [2.37, 1.37, 8.15], [2.37, 4.11, 8.42], [1.64, 0.09, 9.42], [3.85, 1.37, 9.42], [1.63, 2.65, 9.42], [0.0, 2.74, 10.29], [2.37, 1.37, 10.75], [0.73, 4.0, 11.59], [3.29, 2.74, 11.59], [0.73, 1.48, 11.59], [2.37, 4.11, 12.43], [0.0, 2.74, 12.92], [1.65, 2.85, 13.75], [3.83, 4.11, 13.75], [4.02, 1.26, 13.75], [2.37, 1.37, 14.59], [0.0, 0.0, 15.07], [3.1, 2.63, 15.91], [0.92, 1.37, 15.91], [3.1, 0.11, 15.91], [0.0, 2.74, 16.75], [2.37, 1.37, 17.23], [4.02, 1.48, 18.07], [1.45, 2.74, 18.07], [-0.73, 4.0, 18.07], [2.37, 4.11, 18.89], [-0.01, 2.74, 19.41], [0.72, 1.26, 20.27], [0.89, 4.12, 20.2], [3.08, 2.81, 20.24], [2.4, 1.45, 21.39], [0.04, 0.07, 21.63], [1.66, 0.07, 22.4], [3.99, 1.43, 22.5], [1.68, 2.77, 22.47], [0.01, 2.98, 23.01], [2.38, 6.86, 7.08], [3.18, 5.38, 7.27], [-1.5, 8.29, 7.27], [0.7, 6.89, 7.27], [0.0, 5.48, 8.15], [0.0, 8.23, 8.42], [-0.74, 4.2, 9.42], [1.48, 5.48, 9.42], [-0.74, 6.76, 9.42], [2.37, 6.85, 10.29], [-0.0, 5.48, 10.75], [3.1, 8.11, 11.59], [0.92, 6.85, 11.59], [3.1, 5.6, 11.59], [0.0, 8.23, 12.43], [2.37, 6.85, 12.92], [-0.73, 6.97, 13.75], [1.45, 8.23, 13.75], [1.65, 5.37, 13.75], [0.0, 5.48, 14.59], [2.37, 4.11, 15.07], [0.73, 6.74, 15.91], [3.29, 5.48, 15.91], [0.73, 4.22, 15.91], [2.37, 6.85, 16.75], [0.0, 5.48, 17.23], [1.65, 5.6, 18.07], [-0.92, 6.85, 18.07], [1.65, 8.11, 18.07], [-0.02, 8.19, 18.96], [2.37, 6.86, 19.41], [3.11, 5.39, 20.19], [-1.46, 8.23, 20.26], [0.72, 6.99, 20.25], [-0.04, 5.48, 21.19], [2.34, 4.13, 21.44], [3.87, 4.27, 22.3], [1.43, 5.4, 22.3], [-0.7, 6.78, 22.47], [2.38, 6.64, 23.0], [0.0, 10.97, 7.08], [0.8, 9.49, 7.27], [3.25, 0.06, 7.27], [-1.68, 11.01, 7.27], [2.37, 9.6, 8.15], [-2.37, 12.34, 8.42], [1.64, 8.31, 9.42], [-0.9, 9.6, 9.42], [1.63, 10.88, 9.42], [0.0, 10.97, 10.29], [2.37, 9.6, 10.75], [0.73, 12.23, 11.59], [-1.45, 10.97, 11.59], [0.73, 9.71, 11.59], [2.37, 12.34, 12.43], [0.0, 10.97, 12.92], [1.65, 11.08, 13.75], [-0.92, 12.34, 13.75], [-0.73, 9.49, 13.75], [2.37, 9.6, 14.59], [0.0, 8.23, 15.07], [-1.65, 10.86, 15.91], [0.92, 9.6, 15.91], [3.1, 8.34, 15.91], [0.0, 10.97, 16.75], [2.37, 9.6, 17.23], [-0.73, 9.71, 18.07], [1.45, 10.97, 18.07], [-0.73, 12.23, 18.07], [0.02, 0.04, 18.97], [0.02, 10.96, 19.25], [0.75, 9.59, 20.34], [0.89, 12.28, 20.32], [-1.49, 11.04, 20.31], [2.43, 9.53, 21.36], [0.04, 8.17, 21.65], [1.67, 8.22, 22.49], [-0.81, 9.58, 22.41], [1.66, 10.93, 22.34], [0.03, 10.97, 21.73], [2.32, 1.12, 46.48], [-0.05, 1.12, 46.44], [-0.05, 1.12, 44.08], [2.32, 1.12, 44.1], [2.32, 1.12, 41.6], [-0.05, 1.12, 41.6], [-0.05, 1.12, 39.22], [2.32, 1.12, 39.22], [2.32, 1.12, 36.84], [-0.05, 1.12, 36.84], [-0.05, 1.12, 34.46], [2.32, 1.12, 34.46], [2.32, 1.12, 32.08], [-0.05, 1.12, 32.08], [-0.05, 1.12, 29.7], [2.32, 1.12, 29.7], [2.32, 1.07, 27.38], [-0.06, 1.12, 27.36], [-0.07, 0.91, 25.05], [2.33, 1.07, 25.17], [2.32, 6.06, 46.48], [-0.05, 6.06, 46.44], [-0.05, 6.06, 44.08], [2.32, 6.06, 44.1], [2.32, 6.06, 41.6], [-0.05, 6.06, 41.6], [-0.05, 6.06, 39.22], [2.32, 6.06, 39.22], [2.32, 6.06, 36.84], [-0.05, 6.06, 36.84], [-0.05, 6.06, 34.46], [2.32, 6.06, 34.46], [2.32, 6.06, 32.08], [-0.05, 6.06, 32.08], [-0.05, 6.06, 29.7], [2.32, 6.06, 29.7], [2.33, 6.09, 27.24], [-0.05, 6.03, 27.2], [-0.04, 6.34, 24.88], [2.35, 6.36, 24.83], [-0.05, 3.59, 46.48], [2.32, 3.59, 46.44], [2.32, 3.59, 44.08], [-0.05, 3.59, 44.1], [-0.05, 3.59, 41.6], [2.32, 3.59, 41.6], [2.32, 3.59, 39.22], [-0.05, 3.59, 39.22], [-0.05, 3.59, 36.84], [2.32, 3.59, 36.84], [2.32, 3.59, 34.46], [-0.05, 3.59, 34.46], [-0.05, 3.59, 32.08], [2.32, 3.59, 32.08], [2.32, 3.59, 29.7], [-0.05, 3.59, 29.7], [-0.05, 3.58, 27.26], [2.32, 3.62, 27.21], [2.33, 3.28, 24.91], [-0.02, 3.29, 24.84], [2.32, 10.99, 46.48], [-0.05, 10.99, 46.44], [-0.05, 10.99, 44.08], [2.32, 10.99, 44.1], [2.32, 11.0, 41.6], [-0.05, 11.0, 41.6], [-0.05, 11.0, 39.22], [2.32, 11.0, 39.22], [2.32, 11.0, 36.84], [-0.05, 11.0, 36.84], [-0.05, 11.0, 34.46], [2.32, 11.0, 34.46], [2.32, 11.0, 32.08], [-0.05, 11.0, 32.08], [-0.05, 11.0, 29.7], [2.32, 11.0, 29.7], [2.32, 10.98, 27.4], [-0.05, 10.99, 27.35], [-0.08, 11.01, 24.97], [2.36, 11.01, 25.18], [-0.05, 8.52, 46.48], [2.32, 8.52, 46.44], [2.32, 8.53, 44.08], [-0.05, 8.53, 44.1], [-0.05, 8.53, 41.6], [2.32, 8.53, 41.6], [2.32, 8.53, 39.22], [-0.05, 8.53, 39.22], [-0.05, 8.53, 36.84], [2.32, 8.53, 36.84], [2.32, 8.53, 34.46], [-0.05, 8.53, 34.46], [-0.05, 8.53, 32.08], [2.32, 8.53, 32.08], [2.32, 8.53, 29.7], [-0.05, 8.53, 29.7], [-0.05, 8.57, 27.34], [2.32, 8.54, 27.34], [2.31, 8.77, 24.96], [-0.04, 8.58, 25.13]], "largest_force_eV_per_A": 0.025}, "notes_on_the_results": {"warnings": ["The joined cell has rearranged, moving an atom of Al in Al₂O₃ by 1.5 Å, and another search could end elsewhere."]}, "run_times": ["structure search with the learned potential PET-MAD and D3 (220 atoms): 627 s on 16 vCPUs (AMD EPYC).", "r²SCAN+rVV10 potentials and edges of a bulk crystal in our DFT code, 2 runs (2 to 10 atoms): 4 to 8 s each on 16 vCPUs (AMD EPYC).", "HSE06 band edges of a bulk crystal in our DFT code (10 atoms): 20 s on 16 vCPUs (Intel Xeon).", "HSE06 band edges of a bulk crystal in our DFT code (2 atoms): 7 s on 16 vCPUs (AMD EPYC).", "r²SCAN+rVV10 relaxation of a slab in our DFT code, 3 runs (100 to 220 atoms): 104 to 1,030 s each on 16 vCPUs (AMD EPYC).", "r²SCAN+rVV10 single point of a slab in our DFT code, 3 runs (100 to 220 atoms): 44 to 262 s each on 16 vCPUs (AMD EPYC)."]}